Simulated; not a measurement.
{"material": "Pm-3m PdCu₃(100) on Fd-3m ZnGa₂O₄(100)", "family": "metals on semiconductors and insulators", "design": {"substrate": "ZnGa2O4", "film": "PdCu3", "fit": 1}, "method": "One abrupt interface between two stoichiometric slabs in vacuum, at 0 K, with the film strained to the substrate. Indices are on the axes of each space group's standard setting. Each crystal was relaxed beforehand in r²SCAN+rVV10 in VASP. The learned potential PET-MAD ranked its faces and endings, and with D3 chose the arrangement, and but for magnetic metals and some other magnets set the film's thinning and inner displacements and each slab's far face, which DFT holds as they are. r²SCAN+rVV10 in our DFT code (PAW, 480 eV, dipole correction) relaxed up to 6 Å on each side of the interface, and the same atoms of each slab alone, for up to three pairs of endings. The values are those of the pair with the highest work of separation less the cost of its two cuts, which is the potential's less what the bare slabs gain in DFT. That pair's bare substrate is then looked up in a table, made once beforehand, of the slabs that this library's calculations relaxed for the same cut of that face. The lowest in the same cell and on the same k-mesh is taken, unless one on another mesh, or in a smaller cell that tiles this one, is clearly lower. Any with more paired anions is passed over. The table's slab is run as it stands, in this cell and on this k-mesh, and here it's 0.52 J/m² lower than the search's own. So the work of separation, the substrate's bare levels and the dipole are that slab's. The bare film is the search's own, and may not be its lowest. The field that carries the joined cell's band edges to the interface is still fitted with the search's own slab. Band edges are those of the unstrained bulk crystals in HSE06, plus any spin–orbit shift, lined up by the atoms' potentials in each slab's middle, and followed to the interface along any field there. The spin–orbit shifts of ZnGa₂O₄ are from r²SCAN in VASP. For ZnGa₂O₄, VASP's first run ended with a residual of over 0.02 in its density, so the shifts are a second's, which left the kinetic energy's density unmixed.", "check_against_measurements": {"summary": "The barriers were compared with published measurements on 249 pairs, whatever face was measured and with a pair's two barriers related by its measured gap, and were 0.45 eV off for electrons and 0.53 for holes (root mean square), with the largest misses on wide gaps. Their differences between two substrates under one metal beat predicting none, though for electrons only narrowly without the gaps of over 5 eV, but those between two metals on one substrate didn't: they were 0.44 eV off against 0.38, though 70% of those measured at 0.2 eV or more had the right sign. The works were compared with those of 62 pairs, mostly from liquid drops on ceramics or glass and then raised by 28% (the median by which the solid metals' calculated surface energies exceed their liquids' measured surface tensions), and were 0.76 J/m² too high on average, most of all on nitrides, SiC and diamond, and their differences were worse than predicting none (1.04 against 0.54 J/m²). The dipole is unchecked. Where two metals' barriers were calculated to differ by 0.65 eV or more, the measured difference was typically a third of that, so a ranking of metals is the calculation's, and may not hold in real contacts. The 25 electron barriers that were calculated at 0.6 eV or less, with 1.5 eV or more for holes, were 0.5 eV too low on average. About a fifth of the library was added after this comparison: most of its magnets, ordered alloys and semimetals, every crystal of over 24 atoms, and those with Pr, Nd or a noble gas. Eleven electron barriers with those metals, seven of them Cr's, were then 0.77 eV off, or 0.43 without Cr on BN, which was 2.2 eV too low. Three more were stopped unfinished.", "properties": {"electron barrier": {"bar": "missed, with an error in a change of substrate of 0.63 eV, against a bar of 0.40 and 1.31 for predicting no change", "least_change_taken_as_resolved": "0.65 eV"}, "hole barrier": {"bar": "missed, with an error in a change of substrate of 0.80 eV, against a bar of 0.40 and 1.71 for predicting no change", "least_change_taken_as_resolved": "0.8 eV"}}, "failed": {"a barrier's change between two metals on one substrate": "an error of 0.44 eV, against a bar of 0.40 and 0.38 for predicting no change", "work of separation": "an error in a change of 1.04 J/m², against a bar of 0.45 and 0.54 for predicting no change"}}, "known_limit": "Against measurements of liquid metals on crystals with a gap, this method's works of separation did worse than predicting no change. They are those of ideal, clean faces, and can be many times the measured ones, above all on diamond, SiC and nitrides. Our DFT code often warns that a k-mesh, which is shifted off Γ, lacks the crystal's symmetry. For 107 bulk crystals with that warning, the HSE06 gaps were within 0.1 eV of VASP's. Its effect on the slabs is untested.", "warnings": ["Nothing tests how far the two crystals would react in time, or whether this interface could be grown. Other faces, endings or oxygen contents can give very different values."], "caution": "Some of these results are doubtful; see the notes after them.", "substrate": {"formula": "ZnGa2O4", "space_group": "Fd-3m", "lattice_lengths_A": [8.322, 8.322, 8.322], "face": "(100)", "cells_in_the_ending": 1, "outer_planes_before_relaxing": "GaO₂, Zn at 1.1 Å, Ga₂O₄ at 2.2 Å (the cut goes through a plane of Ga₂O₄, and leaves it partly filled, with GaO₂)", "on_the_relaxed_bare_face": "each element's outermost atom lies at a depth of 0.0 Å for O, 1.1 Å for Ga and 1.4 Å for Zn", "hse06_gap_eV": 4.41, "r2scan_rvv10_gap_without_spin_orbit_coupling_eV": 3.2, "spin_orbit_coupling_included": true, "bare_ionisation_energy_eV": 8.93, "bare_electron_affinity_eV": 4.51}, "film": {"formula": "PdCu3", "space_group": "Pm-3m", "lattice_lengths_A": [3.665, 3.665, 3.665], "face": "(100)", "cells_in_the_ending": 1, "outer_planes_before_relaxing": "Cu₂, PdCu at 1.8 Å", "on_the_relaxed_bare_face": "each element's outermost atom lies at a depth of 0.0 Å for Cu and 1.7 Å for Pd", "note": "The lattice lengths are the unstrained crystal's, and the bare levels the strained film's.", "bare_work_function_eV": 4.63}, "fit": "5 cells of PdCu₃(100) on 2 of ZnGa₂O₄(100), with [02-1] along [001], in 69.3 Å² and 206 atoms; the film is strained by +1.5% and +1.5% in the plane and −2.0% along its normal", "values": {"electron_barrier_eV": 0.74, "hole_barrier_eV": 3.68, "work_of_separation_J_per_m2": 1.47, "shortest_distance_across_A": 1.88, "interface_dipole_eV": -0.62}, "standard_errors": {}, "definitions": {"electron_barrier_eV": "The substrate's conduction edge less the Fermi level.", "hole_barrier_eV": "The Fermi level less the substrate's valence edge.", "work_of_separation_J_per_m2": "The energy to part the interface into two relaxed slabs, with the film still strained.", "shortest_distance_across_A": "The shortest distance between an atom of the substrate and one of the film.", "interface_dipole_eV": "How far joining raises the film's levels against the substrate's, from where a common vacuum level puts them."}, "search": ["the learned potential PET-MAD, with D3's dispersion, relaxed 48 placings of 4 pairs of endings, and has a work of separation of 2.19 J/m² for this one, against its own bare slabs", "ZnGa₂O₄ ends, before relaxing and in one cell of its face, in GaO₂, Zn at 1.1 Å, Ga₂O₄ at 2.2 Å (the cut goes through a plane of Ga₂O₄, and leaves it partly filled, with GaO₂)", "PdCu₃ ends, before relaxing and in one cell of its face, in Cu₂, PdCu at 1.8 Å"], "other_endings": ["with ZnGa₂O₄ ending in another arrangement of the same planes, the search's own cells rank 0.34 J/m² behind in the same DFT, and that pair was taken no further", "with PdCu₃ ending in PdCu, Cu₂ at 1.8 Å, the search's own cells rank 0.38 J/m² behind in the same DFT, and that pair was taken no further"], "bonding": "shortest distance across 1.88 Å (Cu–O, the film's atom first); contacts within 1.17 times their covalent radii and 0.7 Å of both atoms' shortest: Cu–O 11.6 per nm² at 1.88–1.99 Å, Cu–Ga 2.9 per nm² at 2.38–2.39 Å, Cu–Zn 2.9 per nm² at 2.61 Å", "structure": {"cell_A": [[5.885, 5.885, 0.0], [-5.885, 5.885, 0.0], [0.0, 0.0, 46.08]], "symbols": "O Ga O Zn O O Ga Ga O O Zn O O Ga Ga O O Zn O O Ga Ga O O Zn O O Ga Ga O O Zn O O Ga Ga O O Zn O O Ga Ga O O Zn O O Ga Ga O O Zn O O Ga Ga O O Zn O Ga O O Ga O Zn O O Ga Ga O O Zn O O Ga Ga O O Zn O O Ga Ga O O Zn O O Ga Ga O O Zn O O Ga Ga O O Zn O O Ga Ga O O Zn O O Ga Ga O O Zn O O Ga Ga O O Zn O Ga O Pd Cu Cu Cu Pd Cu Cu Cu Pd Cu Cu Cu Pd Cu Cu Cu Pd Cu Cu Cu Pd Cu Cu Cu Pd Cu Cu Cu Pd Cu Cu Cu Pd Cu Cu Cu Pd Cu Cu Cu Pd Cu Cu Cu Pd Cu Cu Cu Pd Cu Cu Cu Pd Cu Cu Cu Pd Cu Cu Cu Pd Cu Cu Cu Pd Cu Cu Cu Pd Cu Cu Cu Pd Cu Cu Cu Pd Cu Cu Cu", "substrate_atoms": 126, "positions_from_the_learned_potential_A": [[1.33, 3.34, 6.61], [-0.07, 4.23, 7.08], [-1.48, 5.25, 7.0], [2.41, 2.98, 8.08], [-0.05, 1.24, 8.93], [0.04, 4.49, 9.01], [-1.54, 5.88, 8.8], [-4.55, 5.91, 9.24], [2.82, 4.59, 9.15], [-3.04, 7.22, 9.01], [-0.01, 2.82, 10.08], [-4.29, 5.92, 11.12], [-1.64, 5.89, 10.96], [-2.92, 7.36, 11.11], [2.95, 4.43, 11.11], [-1.61, 8.83, 11.19], [1.62, 2.93, 11.19], [5.8, 5.88, 12.15], [2.94, 4.28, 13.09], [-2.94, 7.49, 13.09], [1.47, 2.94, 13.18], [-1.47, 8.83, 13.18], [0.0, 1.61, 13.28], [-0.0, 4.28, 13.28], [-2.94, 5.88, 14.22], [-1.34, 8.83, 15.17], [1.34, 2.94, 15.17], [-0.0, 4.41, 15.26], [0.0, 1.47, 15.26], [-4.55, 5.88, 15.36], [-1.34, 5.88, 15.36], [-2.94, 8.83, 16.31], [-0.0, 1.34, 17.25], [-0.0, 4.55, 17.25], [-1.47, 5.88, 17.35], [-4.41, 5.88, 17.35], [2.94, 4.55, 17.44], [-2.94, 7.22, 17.44], [0.0, 2.94, 18.39], [-4.28, 5.88, 19.33], [-1.61, 5.88, 19.33], [-2.94, 7.36, 19.43], [2.94, 4.41, 19.43], [-1.61, 8.83, 19.52], [1.61, 2.94, 19.52], [0.0, 11.7, 20.44], [2.94, 4.26, 21.41], [-2.94, 7.52, 21.39], [1.45, 2.95, 21.51], [-1.45, 8.84, 21.51], [-0.0, 1.57, 21.55], [0.0, 4.27, 21.66], [-2.91, 5.91, 22.37], [-1.32, 8.73, 23.51], [1.32, 2.83, 23.51], [-0.0, 4.34, 23.78], [-0.01, 1.35, 23.45], [-4.52, 5.84, 23.7], [-1.37, 5.84, 23.71], [2.95, 3.05, 24.66], [0.04, 4.26, 25.65], [2.91, 5.54, 24.98], [-2.9, 7.27, 25.66], [1.33, 9.23, 6.61], [-0.07, 10.11, 7.08], [4.41, 5.25, 7.0], [2.41, 8.87, 8.08], [-0.05, 7.13, 8.93], [0.04, 10.37, 9.01], [4.34, 5.88, 8.8], [1.34, 5.91, 9.24], [-3.06, 4.59, 9.15], [2.85, 7.22, 9.01], [-0.01, 8.7, 10.08], [1.6, 5.92, 11.12], [4.25, 5.89, 10.96], [2.97, 7.36, 11.11], [-2.93, 4.43, 11.11], [-1.61, 2.94, 11.19], [1.62, 8.81, 11.19], [-0.08, 5.88, 12.15], [-2.94, 4.28, 13.09], [2.94, 7.49, 13.09], [1.47, 8.83, 13.18], [-1.47, 2.94, 13.18], [-0.0, 7.49, 13.28], [-0.0, 10.16, 13.28], [2.94, 5.88, 14.22], [-1.34, 2.94, 15.17], [1.34, 8.83, 15.17], [-0.0, 10.3, 15.26], [0.0, 7.36, 15.26], [1.34, 5.88, 15.36], [4.55, 5.88, 15.36], [2.94, 8.83, 16.31], [0.0, 7.22, 17.25], [-0.0, 10.43, 17.25], [4.41, 5.88, 17.35], [1.47, 5.88, 17.35], [-2.94, 4.55, 17.44], [2.94, 7.22, 17.44], [0.0, 8.83, 18.39], [1.61, 5.88, 19.33], [4.28, 5.88, 19.33], [2.94, 7.36, 19.43], [-2.94, 4.41, 19.43], [-1.61, 2.94, 19.52], [1.61, 8.83, 19.52], [0.0, 5.82, 20.44], [-2.94, 4.26, 21.42], [2.94, 7.53, 21.4], [1.45, 8.84, 21.52], [-1.45, 2.96, 21.5], [0.0, 7.45, 21.56], [0.0, 10.15, 21.67], [2.95, 5.91, 22.35], [-1.31, 2.85, 23.51], [1.31, 8.73, 23.53], [-0.02, 10.23, 23.78], [-0.01, 7.24, 23.47], [1.37, 5.85, 23.7], [4.51, 5.85, 23.67], [-2.92, 3.04, 24.66], [-0.09, 10.22, 25.66], [-3.02, 5.54, 24.99], [3.05, 7.27, 25.67], [0.09, 7.2, 39.47], [-2.27, 8.38, 39.31], [-0.5, 8.97, 37.67], [-1.68, 6.61, 37.67], [0.09, 7.21, 35.88], [-2.27, 8.38, 35.88], [-0.5, 8.97, 34.12], [-1.68, 6.62, 34.12], [0.09, 7.2, 32.32], [-2.27, 8.38, 32.32], [-0.51, 8.97, 30.56], [-1.69, 6.62, 30.55], [0.09, 7.21, 28.8], [-2.27, 8.4, 28.8], [-0.44, 8.92, 26.96], [-1.61, 6.73, 27.04], [4.8, 4.85, 39.47], [2.44, 6.02, 39.31], [4.21, 6.62, 37.67], [3.03, 4.26, 37.67], [4.79, 4.85, 35.88], [2.44, 6.03, 35.88], [4.2, 6.62, 34.12], [3.03, 4.26, 34.12], [4.79, 4.85, 32.32], [2.44, 6.03, 32.32], [4.2, 6.61, 30.55], [3.02, 4.26, 30.55], [4.79, 4.84, 28.79], [2.43, 6.01, 28.79], [4.32, 6.64, 27.04], [3.02, 4.22, 26.96], [-3.44, 6.03, 39.47], [0.09, 1.32, 39.31], [1.86, 1.91, 37.67], [-5.21, 5.44, 37.67], [-3.45, 6.03, 35.88], [0.09, 1.32, 35.88], [1.85, 1.91, 34.12], [-5.21, 5.44, 34.12], [-3.45, 6.03, 32.32], [0.09, 1.32, 32.32], [1.85, 1.91, 30.54], [-5.21, 5.44, 30.55], [-3.45, 6.01, 28.77], [0.09, 1.32, 28.77], [1.73, 1.91, 27.03], [-5.17, 5.44, 26.97], [1.26, 3.67, 39.47], [-1.09, 4.85, 39.31], [0.68, 5.44, 37.67], [-0.5, 3.08, 37.67], [1.26, 3.67, 35.88], [-1.09, 4.85, 35.88], [0.67, 5.44, 34.12], [-0.5, 3.09, 34.12], [1.26, 3.67, 32.32], [-1.09, 4.85, 32.32], [0.67, 5.44, 30.56], [-0.5, 3.09, 30.56], [1.26, 3.68, 28.78], [-1.11, 4.87, 28.8], [0.6, 5.49, 26.96], [-0.55, 3.06, 26.97], [-2.27, 2.49, 39.47], [1.27, 9.56, 39.31], [-2.85, 4.26, 37.67], [1.85, 7.79, 37.67], [-2.27, 2.5, 35.88], [1.26, 9.56, 35.88], [-2.86, 4.26, 34.12], [1.85, 7.79, 34.12], [-2.27, 2.5, 32.32], [1.26, 9.56, 32.32], [-2.86, 4.27, 30.56], [1.86, 7.79, 30.56], [-2.26, 2.51, 28.79], [1.27, 9.55, 28.8], [-2.88, 4.21, 26.96], [1.78, 7.73, 27.04]], "relaxed_positions_A": [[1.33, 3.34, 6.61], [-0.07, 4.23, 7.08], [-1.48, 5.25, 7.0], [2.41, 2.98, 8.08], [-0.05, 1.24, 8.93], [0.04, 4.49, 9.01], [-1.54, 5.88, 8.8], [-4.55, 5.91, 9.24], [2.82, 4.59, 9.15], [-3.04, 7.22, 9.01], [-0.01, 2.82, 10.08], [-4.29, 5.92, 11.12], [-1.64, 5.89, 10.96], [-2.92, 7.36, 11.11], [2.95, 4.43, 11.11], [-1.61, 8.83, 11.19], [1.62, 2.93, 11.19], [5.8, 5.88, 12.15], [2.94, 4.28, 13.09], [-2.94, 7.49, 13.09], [1.47, 2.94, 13.18], [-1.47, 8.83, 13.18], [0.0, 1.61, 13.28], [0.0, 4.28, 13.28], [-2.94, 5.88, 14.22], [-1.34, 8.83, 15.17], [1.34, 2.94, 15.17], [0.0, 4.41, 15.26], [0.0, 1.47, 15.26], [-4.55, 5.88, 15.36], [-1.34, 5.88, 15.36], [-2.94, 8.83, 16.31], [0.0, 1.34, 17.25], [0.0, 4.55, 17.25], [-1.47, 5.88, 17.35], [-4.41, 5.88, 17.35], [2.94, 4.55, 17.44], [-2.94, 7.22, 17.44], [0.0, 2.94, 18.39], [-4.28, 5.88, 19.33], [-1.61, 5.88, 19.33], [-2.94, 7.36, 19.43], [2.94, 4.41, 19.43], [-1.61, 8.83, 19.52], [1.61, 2.94, 19.52], [0.0, 11.71, 20.46], [2.94, 4.26, 21.4], [-2.94, 7.51, 21.39], [1.46, 2.95, 21.52], [-1.45, 8.83, 21.52], [-0.0, 1.57, 21.55], [0.01, 4.26, 21.64], [-2.9, 5.9, 22.4], [-1.32, 8.73, 23.51], [1.32, 2.84, 23.5], [0.0, 4.34, 23.8], [-0.01, 1.35, 23.46], [-4.52, 5.84, 23.68], [-1.36, 5.84, 23.7], [2.95, 3.04, 24.69], [0.09, 4.23, 25.65], [2.9, 5.54, 25.02], [-2.94, 7.26, 25.66], [1.33, 9.23, 6.61], [-0.07, 10.11, 7.08], [4.41, 5.25, 7.0], [2.41, 8.87, 8.08], [-0.05, 7.13, 8.93], [0.04, 10.37, 9.01], [4.34, 5.88, 8.8], [1.34, 5.91, 9.24], [-3.06, 4.59, 9.15], [2.85, 7.22, 9.01], [-0.01, 8.7, 10.08], [1.6, 5.92, 11.12], [4.25, 5.89, 10.96], [2.97, 7.36, 11.11], [-2.93, 4.43, 11.11], [-1.61, 2.94, 11.19], [1.62, 8.81, 11.19], [-0.08, 5.88, 12.15], [-2.94, 4.28, 13.09], [2.94, 7.49, 13.09], [1.47, 8.83, 13.18], [-1.47, 2.94, 13.18], [0.0, 7.49, 13.28], [0.0, 10.16, 13.28], [2.94, 5.88, 14.22], [-1.34, 2.94, 15.17], [1.34, 8.83, 15.17], [0.0, 10.3, 15.26], [0.0, 7.36, 15.26], [1.34, 5.88, 15.36], [4.55, 5.88, 15.36], [2.94, 8.83, 16.31], [0.0, 7.22, 17.25], [0.0, 10.43, 17.25], [4.41, 5.88, 17.35], [1.47, 5.88, 17.35], [-2.94, 4.55, 17.44], [2.94, 7.22, 17.44], [0.0, 8.83, 18.39], [1.61, 5.88, 19.33], [4.28, 5.88, 19.33], [2.94, 7.36, 19.43], [-2.94, 4.41, 19.43], [-1.61, 2.94, 19.52], [1.61, 8.83, 19.52], [0.0, 5.83, 20.46], [-2.94, 4.26, 21.41], [2.94, 7.52, 21.39], [1.46, 8.84, 21.53], [-1.45, 2.96, 21.52], [0.0, 7.46, 21.57], [0.0, 10.14, 21.65], [2.95, 5.91, 22.38], [-1.31, 2.85, 23.5], [1.32, 8.73, 23.52], [-0.02, 10.23, 23.79], [-0.0, 7.24, 23.49], [1.38, 5.85, 23.69], [4.52, 5.85, 23.66], [-2.92, 3.04, 24.69], [-0.05, 10.22, 25.65], [-3.06, 5.53, 25.04], [3.05, 7.26, 25.66], [0.07, 7.22, 39.51], [-2.29, 8.39, 39.35], [-0.52, 8.98, 37.71], [-1.7, 6.63, 37.71], [0.07, 7.22, 35.93], [-2.29, 8.39, 35.92], [-0.52, 8.98, 34.16], [-1.7, 6.63, 34.16], [0.07, 7.22, 32.36], [-2.29, 8.4, 32.36], [-0.52, 8.98, 30.6], [-1.71, 6.63, 30.59], [0.07, 7.22, 28.83], [-2.28, 8.41, 28.83], [-0.43, 8.94, 26.98], [-1.64, 6.75, 27.08], [4.78, 4.86, 39.51], [2.42, 6.04, 39.35], [4.19, 6.63, 37.71], [3.01, 4.27, 37.71], [4.77, 4.87, 35.93], [2.42, 6.04, 35.92], [4.18, 6.63, 34.16], [3.01, 4.28, 34.16], [4.77, 4.86, 32.36], [2.42, 6.04, 32.36], [4.19, 6.62, 30.58], [3.01, 4.28, 30.58], [4.77, 4.85, 28.81], [2.41, 6.02, 28.81], [4.29, 6.68, 27.1], [3.01, 4.23, 27.02], [-3.46, 6.04, 39.51], [0.07, 1.33, 39.35], [1.84, 1.92, 37.71], [-5.23, 5.45, 37.71], [-3.47, 6.04, 35.93], [0.07, 1.33, 35.92], [1.83, 1.92, 34.16], [-5.23, 5.45, 34.16], [-3.47, 6.04, 32.36], [0.07, 1.33, 32.36], [1.83, 1.92, 30.58], [-5.23, 5.45, 30.58], [-3.48, 6.02, 28.8], [0.07, 1.34, 28.83], [1.73, 1.92, 27.08], [-5.23, 5.46, 27.0], [1.24, 3.69, 39.51], [-1.11, 4.86, 39.35], [0.66, 5.45, 37.71], [-0.52, 3.1, 37.71], [1.24, 3.69, 35.93], [-1.11, 4.86, 35.92], [0.65, 5.45, 34.16], [-0.52, 3.1, 34.16], [1.24, 3.69, 32.36], [-1.11, 4.86, 32.36], [0.65, 5.46, 30.6], [-0.52, 3.1, 30.59], [1.23, 3.7, 28.81], [-1.13, 4.88, 28.82], [0.55, 5.5, 26.99], [-0.53, 3.09, 27.0], [-2.29, 2.51, 39.51], [1.25, 9.57, 39.35], [-2.87, 4.28, 37.71], [1.83, 7.8, 37.71], [-2.29, 2.51, 35.93], [1.24, 9.57, 35.92], [-2.88, 4.28, 34.16], [1.83, 7.81, 34.16], [-2.29, 2.51, 32.36], [1.24, 9.57, 32.36], [-2.88, 4.28, 30.59], [1.84, 7.8, 30.6], [-2.28, 2.53, 28.82], [1.25, 9.56, 28.83], [-2.89, 4.22, 27.01], [1.78, 7.74, 27.07]], "largest_force_eV_per_A": 0.054}, "notes_on_the_results": {"warnings": ["ZnGa₂O₄'s bare levels, and so the dipole, are those of its partly filled plane, and may be far from a real surface's. So may the line-up, where the crystals hardly bond.", "The joined cell has rearranged, moving an atom of Ga in ZnGa₂O₄ by 1.6 Å, and another search could end elsewhere.", "The crystals have begun to react or mix, and the values include that. These atoms have lost at least half of their shortest bonds to their own crystal, and are bonded to the other: 2 O of ZnGa₂O₄ (from Ga to Cu).", "Alone, the slab of ZnGa₂O₄ has rearranged, moving an atom of O by 2.9 Å. Its bare levels are that slab's, and the work is measured against it.", "The method joins the film to the table's slab again only where under 0.5 J/m² of work is left, so this joined cell is the search's own, and may not be the lowest. A lower one would have a higher work, and could have another line-up and dipole.", "The comparison with measurements had each search's own bare slabs and joined cell, so it doesn't test a work that is found this way."]}, "run_times": ["structure search with the learned potential PET-MAD and D3 (206 atoms): 573 s on 16 vCPUs (AMD EPYC).", "r²SCAN+rVV10 potentials and edges of a bulk crystal in our DFT code (14 atoms): 4 s on 16 vCPUs (AMD EPYC).", "HSE06 band edges of a bulk crystal in our DFT code (14 atoms): 18 s on 16 vCPUs (Intel Xeon).", "r²SCAN+rVV10 relaxation of a slab in our DFT code, 7 runs (80 to 206 atoms): 52 to 856 s each on 16 vCPUs (AMD EPYC, Intel Xeon).", "r²SCAN+rVV10 single point of a slab in our DFT code, 3 runs (206 atoms): 316 to 511 s each on 60 vCPUs (AMD EPYC).", "r²SCAN+rVV10 single point of a slab in our DFT code, 4 runs (80 to 126 atoms): 48 to 133 s each on 16 vCPUs (AMD EPYC).", "r²SCAN+rVV10 single point of the table's slab in our DFT code (126 atoms): 208 s on 16 vCPUs (Intel Xeon).", "HSE06 band edges of ZnGa₂O₄, at listed points and over the zone, in our DFT code (14 atoms): 19 s on 16 vCPUs (AMD EPYC)."]}